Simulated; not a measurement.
{"material": "Im-3m V(110) on C2/c MgGeO₃(11-1)", "family": "metals on semiconductors and insulators", "design": {"substrate": "MgGeO3", "film": "V", "fit": 1}, "method": "One abrupt interface between two stoichiometric slabs in vacuum, at 0 K, with the film strained to the substrate. Indices are on the axes of each space group's standard setting. Each crystal was relaxed beforehand in r²SCAN+rVV10 in VASP. The learned potential PET-MAD ranked its faces and endings, and with D3 chose the arrangement, and but for magnetic metals and some other magnets set the film's thinning and inner displacements and each slab's far face, which DFT holds as they are. r²SCAN+rVV10 in our DFT code (PAW, 480 eV, dipole correction) relaxed up to 6 Å on each side of the interface, and the same atoms of each slab alone, for up to three pairs of endings. The values are those of the pair with the highest work of separation less the cost of its two cuts, which is the potential's less what the bare slabs gain in DFT. Band edges are those of the unstrained bulk crystals in HSE06, plus any spin–orbit shift from r²SCAN in VASP, lined up by the atoms' potentials in each slab's middle, and followed to the interface along any field there.", "check_against_measurements": {"summary": "The barriers were compared with published measurements on 249 pairs, whatever face was measured and with a pair's two barriers related by its measured gap, and were 0.45 eV off for electrons and 0.53 for holes (root mean square), with the largest misses on wide gaps. Their differences between two substrates under one metal beat predicting none, though for electrons only narrowly without the gaps of over 5 eV, but those between two metals on one substrate didn't: they were 0.44 eV off against 0.38, though 70% of those measured at 0.2 eV or more had the right sign. The works were compared with those of 62 pairs, mostly from liquid drops on ceramics or glass and then raised by 28% (the median by which the solid metals' calculated surface energies exceed their liquids' measured surface tensions), and were 0.76 J/m² too high on average, most of all on nitrides, SiC and diamond, and their differences were worse than predicting none (1.04 against 0.54 J/m²). The dipole is unchecked. Where two metals' barriers were calculated to differ by 0.65 eV or more, the measured difference was typically a third of that, so a ranking of metals is the calculation's, and may not hold in real contacts. The 25 electron barriers that were calculated at 0.6 eV or less, with 1.5 eV or more for holes, were 0.5 eV too low on average. About a fifth of the library was added after this comparison: most of its magnets, ordered alloys and semimetals, every crystal of over 24 atoms, and those with Pr, Nd or a noble gas. Eleven electron barriers with those metals, seven of them Cr's, were then 0.77 eV off, or 0.43 without Cr on BN, which was 2.2 eV too low. Three more were stopped unfinished.", "properties": {"electron barrier": {"bar": "missed, with an error in a change of substrate of 0.63 eV, against a bar of 0.40 and 1.31 for predicting no change", "least_change_taken_as_resolved": "0.65 eV"}, "hole barrier": {"bar": "missed, with an error in a change of substrate of 0.80 eV, against a bar of 0.40 and 1.71 for predicting no change", "least_change_taken_as_resolved": "0.8 eV"}}, "failed": {"a barrier's change between two metals on one substrate": "an error of 0.44 eV, against a bar of 0.40 and 0.38 for predicting no change", "work of separation": "an error in a change of 1.04 J/m², against a bar of 0.45 and 0.54 for predicting no change"}}, "known_limit": "Against measurements of liquid metals on crystals with a gap, this method's works of separation did worse than predicting no change. They are those of ideal, clean faces, and can be many times the measured ones, above all on diamond, SiC and nitrides.", "warnings": ["V is taken to have no magnetic order, and so has no spin here, whether or not r²SCAN would give it a moment.", "Nothing tests how far the two crystals would react in time, or whether this interface could be grown. Other faces, endings or oxygen contents can give very different values."], "caution": "Some of these results are doubtful; see the notes after them.", "substrate": {"formula": "MgGeO3", "space_group": "C2/c", "lattice_lengths_A": [9.559, 8.865, 5.145], "face": "(11-1)", "cells_in_the_ending": 1, "outer_planes_before_relaxing": "GeO, MgO at 0.7 Å, GeO₂ at 1.3 Å, O₂ at 1.9 Å (the cut goes through a plane of Ge₂O₂, and leaves it partly filled, with GeO)", "on_the_relaxed_bare_face": "each element's outermost atom lies at a depth of 0.0 Å for O, 0.5 Å for Mg and 0.7 Å for Ge", "hse06_gap_eV": 4.59, "r2scan_rvv10_gap_without_spin_orbit_coupling_eV": 3.4, "spin_orbit_coupling_included": true, "bare_ionisation_energy_eV": 8.29, "bare_electron_affinity_eV": 3.7}, "film": {"formula": "V", "space_group": "Im-3m", "lattice_lengths_A": [2.979, 2.979, 2.979], "face": "(110)", "cells_in_the_ending": 1, "outer_planes_before_relaxing": "V, V at 2.1 Å", "note": "The lattice lengths are the unstrained crystal's, and the bare levels the strained film's.", "bare_work_function_eV": 4.95}, "fit": "8 cells of V(110) on 1 of MgGeO₃(11-1), with [3-3-1] along [1-10], in 50.5 Å² and 148 atoms; the film is strained by +1.3% and −0.7% in the plane and −0.3% along its normal", "values": {"electron_barrier_eV": 0.24, "hole_barrier_eV": 4.34, "work_of_separation_J_per_m2": 3.36, "shortest_distance_across_A": 1.97, "interface_dipole_eV": 1.0}, "standard_errors": {"electron_barrier_eV": 0.2, "hole_barrier_eV": 0.2, "interface_dipole_eV": 0.2}, "definitions": {"electron_barrier_eV": "The substrate's conduction edge less the Fermi level.", "hole_barrier_eV": "The Fermi level less the substrate's valence edge.", "work_of_separation_J_per_m2": "The energy to part the interface into two relaxed slabs, with the film still strained.", "shortest_distance_across_A": "The shortest distance between an atom of the substrate and one of the film.", "interface_dipole_eV": "How far joining raises the film's levels against the substrate's, from where a common vacuum level puts them.", "standard_errors": "Rough allowances for tied endings, a field in a slab, charge in r²SCAN's bands or a semimetal's gap on the k-mesh. They aren't statistical, and leave out the method's own error."}, "search": ["the learned potential PET-MAD, with D3's dispersion, relaxed 32 placings, and has a work of separation of 3.56 J/m² for this one", "MgGeO₃ ends, before relaxing and in one cell of its face, in GeO, MgO at 0.7 Å, GeO₂ at 1.3 Å, O₂ at 1.9 Å (the cut goes through a plane of Ge₂O₂, and leaves it partly filled, with GeO)"], "other_endings": [], "bonding": "shortest distance across 1.97 Å (V–O, the film's atom first); contacts within 1.17 times their covalent radii and 0.7 Å of both atoms' shortest: V–O 19.8 per nm² at 1.97–2.24 Å, V–Ge 7.9 per nm² at 2.32–2.60 Å, V–Mg 2.0 per nm² at 2.67 Å", "structure": {"cell_A": [[6.518, 0.0, 0.0], [0.194, 7.746, 0.0], [0.0, 0.0, 46.08]], "symbols": "O Ge O Mg O O Ge O O Mg Mg O O Ge O O Mg O O Ge Ge O O Mg O O Ge O O Mg Mg O O Ge O O Mg O O Ge Ge O O Mg O O Ge O O Mg Mg O O Ge O O Mg O O Ge Ge O O Mg O O Ge O O Mg Mg O O Ge O O Mg O O Ge Ge O O Mg O O Ge O O Mg Mg O O Ge O O Mg O Ge O V V V V V V V V V V V V V V V V V V V V V V V V V V V V V V V V V V V V V V V V V V V V V V V V", "substrate_atoms": 100, "positions_from_the_learned_potential_A": [[1.68, 5.55, 6.72], [1.19, 3.92, 7.44], [2.55, 3.04, 6.87], [4.29, 3.78, 7.21], [6.07, 4.42, 7.26], [3.2, 0.27, 7.26], [2.7, 6.55, 7.69], [0.54, 2.02, 8.12], [3.96, 5.46, 8.24], [5.9, 6.15, 8.41], [2.56, 1.68, 8.39], [4.33, 2.67, 8.88], [1.45, 6.85, 9.0], [5.74, 1.67, 9.21], [5.25, 0.05, 9.46], [1.73, 4.05, 9.36], [3.77, 4.41, 9.94], [5.75, 5.1, 10.19], [2.49, 1.11, 10.49], [0.5, 4.01, 10.62], [1.96, 7.21, 10.66], [6.37, 2.36, 10.81], [3.24, 6.09, 11.06], [5.23, 6.8, 11.25], [0.62, 7.35, 11.71], [3.63, 3.45, 11.67], [3.27, 1.82, 11.95], [1.03, 4.45, 12.27], [4.48, 0.65, 12.41], [6.46, 1.31, 12.65], [3.06, 4.98, 12.82], [5.03, 5.64, 13.06], [1.97, 1.84, 13.2], [6.24, 4.48, 13.52], [5.79, 2.84, 13.77], [2.57, 6.67, 13.81], [4.47, 7.27, 14.19], [6.27, 0.19, 14.42], [3.16, 3.95, 14.72], [1.21, 6.83, 14.84], [2.46, 2.29, 14.88], [0.51, 5.17, 15.0], [3.74, 1.18, 15.3], [5.72, 1.84, 15.53], [1.1, 2.45, 15.91], [4.4, 6.27, 15.95], [3.96, 4.64, 16.19], [1.71, 7.28, 16.52], [5.17, 3.48, 16.66], [0.62, 4.13, 16.9], [3.55, 0.06, 17.07], [5.52, 0.72, 17.31], [2.65, 4.66, 17.45], [0.41, 7.3, 17.77], [6.48, 5.67, 18.02], [3.06, 1.75, 18.06], [4.96, 2.35, 18.43], [0.43, 3.02, 18.66], [3.85, 6.77, 18.97], [1.71, 1.91, 19.08], [3.15, 5.11, 19.13], [1.0, 0.25, 19.24], [4.42, 4.0, 19.55], [6.41, 4.67, 19.78], [1.79, 5.27, 20.15], [4.89, 1.35, 20.19], [4.64, 7.46, 20.44], [2.2, 2.36, 20.76], [5.85, 6.3, 20.91], [1.31, 6.96, 21.14], [4.23, 2.89, 21.31], [6.21, 3.54, 21.55], [3.33, 7.49, 21.69], [0.91, 2.39, 22.0], [0.47, 0.76, 22.26], [3.77, 4.56, 22.37], [5.65, 5.19, 22.69], [1.12, 5.84, 22.93], [4.36, 1.82, 23.13], [2.37, 4.7, 23.34], [3.59, 0.21, 23.37], [1.67, 3.07, 23.51], [5.04, 6.86, 23.9], [0.59, 7.52, 23.96], [2.28, 0.32, 24.48], [5.61, 4.17, 24.53], [5.1, 2.54, 24.61], [2.86, 5.12, 25.06], [6.37, 1.41, 25.1], [1.79, 2.01, 25.59], [4.85, 5.68, 25.6], [0.31, 6.37, 25.7], [3.76, 2.37, 25.74], [1.51, 5.23, 26.23], [1.22, 3.63, 26.9], [5.0, 6.55, 27.62], [6.14, 0.26, 26.71], [1.26, 1.01, 27.61], [4.42, 2.25, 27.51], [2.15, 6.0, 27.69], [5.56, 6.74, 39.36], [5.93, 5.29, 37.4], [5.56, 6.75, 35.27], [5.94, 5.29, 33.18], [5.6, 6.74, 31.06], [5.85, 5.37, 28.97], [0.53, 0.93, 39.36], [1.09, 7.22, 37.4], [0.52, 0.94, 35.27], [1.09, 7.23, 33.17], [0.52, 0.95, 31.02], [1.2, 7.25, 28.99], [1.46, 5.77, 39.36], [1.83, 4.32, 37.4], [1.46, 5.78, 35.27], [1.81, 4.32, 33.17], [1.44, 5.78, 31.06], [1.81, 4.33, 28.91], [3.14, 7.71, 39.36], [3.51, 6.26, 37.4], [3.14, 7.71, 35.27], [3.5, 6.27, 33.2], [3.12, 7.72, 31.11], [3.56, 6.23, 29.05], [4.63, 1.9, 39.36], [4.99, 0.45, 37.4], [4.62, 1.9, 35.27], [5.0, 0.44, 33.17], [4.63, 1.89, 31.11], [4.88, 0.38, 29.06], [6.3, 3.83, 39.36], [0.15, 2.38, 37.4], [6.3, 3.84, 35.27], [0.15, 2.38, 33.16], [6.33, 3.83, 31.03], [0.23, 2.34, 28.75], [2.21, 2.86, 39.36], [2.57, 1.41, 37.4], [2.2, 2.87, 35.27], [2.55, 1.43, 33.19], [2.16, 2.88, 31.08], [2.55, 1.43, 29.07], [3.88, 4.8, 39.36], [4.25, 3.35, 37.4], [3.88, 4.81, 35.27], [4.26, 3.34, 33.21], [3.86, 4.9, 31.23], [4.19, 3.57, 29.41]], "relaxed_positions_A": [[1.68, 5.55, 6.72], [1.19, 3.92, 7.44], [2.55, 3.04, 6.87], [4.29, 3.78, 7.21], [6.07, 4.42, 7.26], [3.2, 0.27, 7.26], [2.7, 6.55, 7.69], [0.54, 2.02, 8.12], [3.96, 5.46, 8.24], [5.9, 6.15, 8.41], [2.56, 1.68, 8.39], [4.33, 2.67, 8.88], [1.45, 6.85, 9.0], [5.74, 1.67, 9.21], [5.25, 0.05, 9.46], [1.73, 4.05, 9.36], [3.77, 4.41, 9.94], [5.75, 5.1, 10.19], [2.49, 1.11, 10.49], [0.5, 4.01, 10.62], [1.96, 7.21, 10.66], [6.37, 2.36, 10.81], [3.24, 6.09, 11.06], [5.23, 6.8, 11.25], [0.62, 7.35, 11.71], [3.63, 3.45, 11.67], [3.27, 1.82, 11.95], [1.03, 4.45, 12.27], [4.48, 0.65, 12.41], [6.46, 1.31, 12.65], [3.06, 4.98, 12.82], [5.03, 5.64, 13.06], [1.97, 1.84, 13.2], [6.24, 4.48, 13.52], [5.79, 2.84, 13.77], [2.57, 6.67, 13.81], [4.47, 7.27, 14.19], [6.27, 0.19, 14.42], [3.16, 3.95, 14.72], [1.21, 6.83, 14.84], [2.46, 2.29, 14.88], [0.51, 5.17, 15.0], [3.74, 1.18, 15.3], [5.72, 1.84, 15.53], [1.1, 2.45, 15.91], [4.4, 6.27, 15.95], [3.96, 4.64, 16.19], [1.71, 7.28, 16.52], [5.17, 3.48, 16.66], [0.62, 4.13, 16.9], [3.55, 0.06, 17.07], [5.52, 0.72, 17.31], [2.65, 4.66, 17.45], [0.41, 7.3, 17.77], [6.48, 5.67, 18.02], [3.06, 1.75, 18.06], [4.96, 2.35, 18.43], [0.43, 3.02, 18.66], [3.85, 6.77, 18.97], [1.71, 1.91, 19.08], [3.15, 5.11, 19.13], [1.0, 0.25, 19.24], [4.42, 4.0, 19.55], [6.41, 4.67, 19.78], [1.79, 5.27, 20.15], [4.89, 1.35, 20.19], [4.64, 7.46, 20.44], [2.2, 2.36, 20.76], [5.85, 6.3, 20.91], [1.31, 6.96, 21.14], [4.23, 2.89, 21.31], [6.21, 3.54, 21.55], [3.33, 7.49, 21.69], [0.9, 2.39, 22.02], [0.48, 0.76, 22.25], [3.76, 4.57, 22.33], [5.65, 5.18, 22.71], [1.13, 5.84, 22.91], [4.38, 1.81, 23.12], [2.39, 4.71, 23.33], [3.59, 0.21, 23.38], [1.68, 3.07, 23.49], [5.04, 6.85, 23.89], [0.59, 7.51, 23.97], [2.28, 0.32, 24.47], [5.6, 4.15, 24.49], [5.1, 2.52, 24.63], [2.88, 5.14, 25.03], [6.37, 1.4, 25.11], [1.79, 1.96, 25.72], [4.87, 5.64, 25.62], [0.33, 6.36, 25.67], [3.77, 2.34, 25.74], [1.54, 5.24, 26.21], [1.22, 3.65, 26.86], [4.96, 6.54, 27.57], [6.13, 0.23, 26.73], [1.29, 1.0, 27.61], [4.44, 2.28, 27.56], [2.11, 5.99, 27.7], [5.55, 6.76, 39.4], [5.92, 5.31, 37.44], [5.54, 6.76, 35.31], [5.94, 5.31, 33.22], [5.58, 6.75, 31.13], [5.84, 5.36, 28.96], [0.52, 0.95, 39.4], [1.08, 7.24, 37.44], [0.51, 0.95, 35.31], [1.08, 7.25, 33.2], [0.5, 0.96, 31.08], [1.18, 7.22, 29.02], [1.45, 5.79, 39.4], [1.82, 4.34, 37.44], [1.44, 5.79, 35.31], [1.79, 4.33, 33.19], [1.43, 5.79, 31.11], [1.8, 4.32, 28.92], [3.13, 7.72, 39.4], [3.5, 6.27, 37.44], [3.12, 7.73, 35.31], [3.5, 6.29, 33.21], [3.11, 7.73, 31.14], [3.57, 6.21, 29.02], [4.61, 1.91, 39.4], [4.98, 0.46, 37.44], [4.61, 1.92, 35.31], [5.0, 0.47, 33.21], [4.62, 1.89, 31.18], [4.9, 0.38, 29.09], [6.29, 3.85, 39.4], [0.14, 2.4, 37.44], [6.29, 3.86, 35.31], [0.14, 2.4, 33.19], [6.33, 3.85, 31.06], [0.19, 2.25, 28.83], [2.19, 2.88, 39.4], [2.56, 1.43, 37.44], [2.19, 2.89, 35.31], [2.55, 1.44, 33.24], [2.16, 2.87, 31.14], [2.56, 1.4, 29.08], [3.87, 4.82, 39.4], [4.24, 3.37, 37.44], [3.86, 4.83, 35.31], [4.23, 3.35, 33.25], [3.87, 4.89, 31.27], [4.14, 3.58, 29.45]], "largest_force_eV_per_A": 0.075}, "notes_on_the_results": {"warnings": ["MgGeO₃'s bare levels, and so the dipole, are those of its partly filled plane, and may be far from a real surface's. So may the line-up, where the crystals hardly bond.", "The Fermi level has reached r²SCAN's own conduction band, whose carriers hold it back, so the barriers are less sure. The edges are read just behind the relaxed atoms.", "The joined cell has rearranged, moving an atom of Ge in MgGeO₃ by 2.9 Å, and another search could end elsewhere.", "The crystals have begun to react or mix, and the values include that. These atoms have lost at least half of their shortest bonds to their own crystal, and are bonded to the other: 3 O of MgGeO₃ (from Ge to V) and 1 Ge of MgGeO₃ (from O to V)."]}, "run_times": ["structure search with the learned potential PET-MAD and D3 (148 atoms): 324 s on 16 vCPUs (Intel Xeon).", "r²SCAN+rVV10 potentials and edges of a bulk crystal in our DFT code (20 atoms): 7 s on 16 vCPUs (AMD EPYC).", "HSE06 band edges of a bulk crystal in our DFT code (20 atoms): 10 s on 16 vCPUs (AMD EPYC).", "r²SCAN+rVV10 relaxation of a slab in our DFT code, 3 runs (48 to 148 atoms): 38 to 381 s each on 16 vCPUs (AMD EPYC, Intel Xeon).", "r²SCAN+rVV10 single point of a slab in our DFT code, 3 runs (48 to 148 atoms): 16 to 328 s each on 16 vCPUs (AMD EPYC)."]}